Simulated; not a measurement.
{"formula": "AgMgCr4Se8", "space_group": "F-43m", "property": "magnetic ground state among collinear orders", "method": {"name": "r²SCAN", "program": "dft", "known_error": "On metals of V to Ni other than oxides and halides in our tests, it told rightly whether a magnet has a net moment or is an antiferromagnet in 82 of 96, made strong magnets' net moments 14% too large on average, and gave moments to 13 of 22 that have no magnetic order. Its competing phases and elements may have used one too. Put on one zero, their energies agreed within 0.13 meV per atom in nine of ten, but about one magnetic run in fifty ended in another state."}, "notes": ["The moments are spins alone, and a site's is that within a sphere whose radius is about 0.4 of its atom's shortest bond.", "A label such as Se1 counts that element's sites, in the structure's order.", "The polarisation is averaged over about 0.1 eV.", "Moments that are too large can reverse the polarisation's sign, as they do in iron.", "In our tests r²SCAN made most magnetic metals' net moments too large, a few by over half. A weak moment can be several times too large, and even a large one may not be real.", "Without a U, r²SCAN can turn an insulating sulfide or selenide with moments into a metal, as r²SCAN did GaV₄S₈ in our tests, though most such metals had no gap in HSE06 either."], "caution": "Some of these results are doubtful; see the notes after them.", "structure": {"cell": {"a": 10.701}, "sites": [["Ag", "4a", 0, 0, 0], ["Mg", "4c", 0.25, 0.25, 0.25], ["Cr", "16e", 0.6256, 0.6256, 0.6256], ["Se", "16e", 0.3874, 0.3874, 0.3874], ["Se", "16e", 0.8615, 0.8615, 0.8615]], "relaxed_in": "r²SCAN", "starting_structure": "a guess, made by putting other elements into another crystal's structure, and relaxing or resizing it with learned potentials"}, "values": {"magnetic_order": "ferromagnetic", "kind_of_order_is_decided_in_this_method": true, "net_moment_μB_per_formula_unit": 11.21, "magnetisation_T": 0.43, "site_moments_μB": {"Ag": -0.08, "Cr": 2.93, "Se1": -0.13, "Se2": -0.18}, "spin_polarisation_at_fermi_level_percent": 61, "list_of_orders": [{"order": "parallel spins", "energy_meV_per_magnetic_atom": 0}, {"order": "spins opposed in none of the Cr–Cr pairs at 3.76 Å, half at 3.80 Å and half at 6.55 Å", "energy_meV_per_magnetic_atom": 21}, {"order": "spins opposed in none of the Cr–Cr pairs at 3.76 Å, 2/3 at 3.80 Å and 2/3 at 6.55 Å", "energy_meV_per_magnetic_atom": 27}, {"order": "spins opposed in 2/3 of the Cr–Cr pairs at 3.76 Å, none at 3.80 Å and 2/3 at 6.55 Å", "energy_meV_per_magnetic_atom": 40}]}, "ground_state": {"method": "r²SCAN", "program": "dft", "energy_above_hull_meV_per_atom": 7}, "notes_on_the_results": {"notes": ["By their coarse meshes of k-points, the list's energies can be several meV off.", "This is the lowest state found from seven collinear starts. The list's distances and energies, per Cr, are from rougher runs with fewer k-points, on the structure relaxed from parallel spins. With the two compared states relaxed and with the full k-points, the best other state lies 20 meV per Cr higher. The list leaves out further states, from +66 up.", "The ground state's Fermi level lies about 0.3 eV below a gap of about 0.9 eV, with 1 hole between them for every 14 atoms. It isn't a half-metal: the minority spin has a gap of 1.54 eV, but the Fermi level lies 0.14 eV below it."]}}